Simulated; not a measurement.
{"material": "Cm InGa₃N₄(010) [wurtzite (11-20)] on P-4m2 Ga₂AsP(001) [zincblende (100)]", "family": "junctions of semiconductors and insulators", "design": {"substrate": "Ga2AsP", "film": "InGa3N4", "fit": 1}, "method": "One abrupt interface between two stoichiometric slabs in vacuum, at 0 K, with the film strained to the substrate. Indices are on the axes of each space group's standard setting. Each crystal was relaxed beforehand in r²SCAN+rVV10 in VASP. The learned potential PET-MAD ranked its faces and endings, and with D3 chose the arrangement, and but for magnetic metals and some other magnets set the film's thinning and inner displacements and each slab's far face, which DFT holds as they are. r²SCAN+rVV10 in our DFT code (PAW, 480 eV, dipole correction) relaxed up to 6 Å on each side of the interface, and the same atoms of each slab alone, for up to three pairs of endings. The values are those of the pair with the highest work of separation less the cost of its two cuts, which is the potential's less what the bare slabs gain in DFT. A further search with PET-MAD and D3 then tried Ga₂AsP(001) with endings that keep alternate atoms of a plane, as on a chessboard. Its best pair of endings was relaxed in the same way, with its next if that was within 0.5 J/m², unless the potential put them over 1.5 J/m² behind the first search's best. They're ranked against single points of the first search's leading pair on that build, whose relaxed bare film they use where they share it. In that ranking the cuts' costs are from the bare slabs' DFT energies. Any lead of under 0.4 J/m² then counts as a tie, as does one against a further pair that rests on the cost of a slab whose two faces are unlike. Band edges are those of the unstrained bulk crystals in HSE06, plus any spin–orbit shift, lined up by the atoms' potentials in each slab's middle, and followed to the interface along any field there. The spin–orbit shifts of Ga₂AsP and InGa₃N₄ are from r²SCAN in VASP.", "check_against_measurements": {"summary": "The valence offsets were compared with published measurements on 103 pairs, whatever face was measured, and the conduction offsets on 40, many of them derived from measured gaps. They were 0.91 and 0.93 eV off (root mean square). Half of the valence offsets were within 0.38 eV, but 19 missed by over 1 eV, and the worst by 3.9 eV. Sorted afterwards, those with a face that is said to be made neutral by a partly filled plane, or with a warning of a field, did no better than predicting no change, and those with a gap of over 6 eV were about 1.2 eV off. The work and the dipole are unchecked. About a fifth of the library was added after this comparison: most of its magnets, ordered alloys and semimetals, every crystal of over 24 atoms, and those with Pr, Nd or a noble gas.", "properties": {"valence offset": {"bar": "missed, with a mean error in a change of 0.92 eV, against a bar of 0.35 and 1.76 for predicting no change", "least_change_taken_as_resolved": "0.95 eV"}, "conduction offset": {"bar": "missed, with a mean error in a change of 0.70 eV, against a bar of 0.35 and 1.42 for predicting no change", "least_change_taken_as_resolved": "0.95 eV"}}}, "known_limit": "Our DFT code often warns that a k-mesh, which is shifted off Γ, lacks the crystal's symmetry. For 107 bulk crystals with that warning, the HSE06 gaps were within 0.1 eV of VASP's. Its effect on the slabs is untested.", "warnings": ["Under this face, Ga₂AsP's ordered cell has planes with unlike shares of As and P, where a random alloy's are alike. So its bare levels and the values belong to this ordering and ending, and needn't be the alloy's.", "Ga₂AsP is a small ordered cell, which stands for a crystal whose mixed atoms are usually disordered. Its gap and band edges may differ from a random one's by a few tenths of an eV.", "InGa₃N₄ is a small ordered cell, which stands for a crystal whose mixed atoms are usually disordered. Its gap and band edges may differ from a random one's by a few tenths of an eV.", "Nothing tests how far the two crystals would react in time, or whether this interface could be grown. Other faces, endings or oxygen contents can give very different values."], "caution": "Some of these results are doubtful; see the notes after them.", "substrate": {"formula": "Ga2AsP", "space_group": "P-4m2", "lattice_lengths_A": [3.912, 3.912, 5.561], "face": "(001)", "cells_in_the_ending": 2, "outer_planes_before_relaxing": "Ga, P₂ at 1.3 Å, Ga₂ at 2.7 Å", "on_the_relaxed_bare_face": "each element's outermost atom lies at a depth of 0.0 Å for Ga, 0.2 Å for P and 3.1 Å for As", "hse06_gap_eV": 1.76, "r2scan_rvv10_gap_without_spin_orbit_coupling_eV": 1.45, "spin_orbit_coupling_included": true, "bare_ionisation_energy_eV": 5.08, "bare_electron_affinity_eV": 3.33}, "film": {"formula": "InGa3N4", "space_group": "Cm", "lattice_lengths_A": [12.058, 3.263, 5.677], "face": "(010)", "cells_in_the_ending": 1, "outer_planes_before_relaxing": "InGa₃N₄, InGa₃N₄ at 1.6 Å", "on_the_relaxed_bare_face": "each element's outermost atom lies at a depth of 0.0 Å for N, 0.1 Å for In and 0.4 Å for Ga", "note": "The lattice lengths are the unstrained crystal's, and the bare levels the strained film's.", "hse06_gap_eV": 2.19, "r2scan_rvv10_gap_without_spin_orbit_coupling_eV": 1.36, "spin_orbit_coupling_included": true, "bare_ionisation_energy_eV": 6.21, "bare_electron_affinity_eV": 4.02}, "fit": "1 cell of InGa₃N₄(010) on 4 of Ga₂AsP(001), with [001] along [110], in 61.2 Å² and 176 atoms; the film is strained by +3.8% and −2.5% in the plane and +0.1% along its normal", "values": {"valence_offset_eV": -0.77, "conduction_offset_eV": -0.34, "work_of_separation_J_per_m2": null, "shortest_distance_across_A": 1.9, "interface_dipole_eV": null, "alignment": "staggered (type II), with the lower conduction edge in InGa₃N₄ and the higher valence edge in Ga₂AsP"}, "standard_errors": {"work_of_separation_J_per_m2": null, "valence_offset_eV": 0.38, "conduction_offset_eV": 0.38, "interface_dipole_eV": null, "shortest_distance_across_A": 0.06}, "definitions": {"valence_offset_eV": "The film's valence edge less the substrate's.", "conduction_offset_eV": "The film's conduction edge less the substrate's.", "work_of_separation_J_per_m2": "The energy to part the interface into two relaxed slabs, with the film still strained.", "shortest_distance_across_A": "The shortest distance between an atom of the substrate and one of the film.", "interface_dipole_eV": "How far joining raises the film's levels against the substrate's, from where a common vacuum level puts them.", "standard_errors": "Rough allowances for tied endings, a field in a slab, charge in r²SCAN's bands or a semimetal's gap on the k-mesh. They aren't statistical, and leave out the method's own error."}, "search": ["Ga₂AsP(001) is made neutral by a partly filled outer plane, and ends, before relaxing and in 2 cells of its face, in Ga, P₂ at 1.3 Å, Ga₂ at 2.7 Å", "InGa₃N₄ ends, before relaxing and in one cell of its face, in InGa₃N₄, InGa₃N₄ at 1.6 Å", "Ga₂AsP's indices are on its ordered cell's axes, and its (001) is the (100) face of its parent zincblende", "InGa₃N₄'s indices are on its ordered cell's axes, and its (010) is the (11-20) face of its parent wurtzite"], "other_endings": null, "bonding": "shortest distance across 1.90 Å (N–Ga, the film's atom first); contacts within 1.17 times their covalent radii and 0.7 Å of both atoms' shortest: N–Ga 3.3 per nm² at 1.90–1.91 Å, Ga–P 4.9 per nm² at 2.44–2.57 Å, In–P 1.6 per nm² at 2.60 Å", "structure": {"cell_A": [[3.912, 3.912, 0.0], [-7.824, 7.824, 0.0], [0.0, 0.0, 57.6]], "symbols": "Ga As As Ga Ga P P Ga Ga As As Ga Ga P P Ga Ga As As Ga Ga P P Ga Ga As As Ga Ga P P Ga Ga As As Ga Ga P P Ga Ga As As Ga Ga P P Ga Ga As As Ga Ga P P Ga Ga As As Ga Ga P P Ga In Ga Ga Ga N N N N In Ga Ga Ga N N N N In Ga Ga Ga N N N N In Ga Ga Ga N N N N In Ga Ga Ga N N N N In Ga Ga Ga N N N N In Ga Ga Ga N N N N In Ga Ga Ga N N N N In Ga Ga Ga N N N N In Ga Ga Ga N N N N In Ga Ga Ga N N N N In Ga Ga Ga N N N N In Ga Ga Ga N N N N In Ga Ga Ga N N N N", "substrate_atoms": 64, "positions_from_the_learned_potential_A": [[-1.96, 3.92, 7.17], [3.59, 3.92, 7.28], [0.32, 3.92, 7.28], [0.0, 5.87, 8.81], [-0.0, 1.96, 8.81], [-5.87, 9.77, 10.18], [-1.95, 1.96, 10.18], [1.96, 3.91, 11.51], [-1.96, 3.91, 11.51], [0.0, 0.0, 12.95], [0.0, 3.91, 12.95], [0.0, 5.87, 14.39], [0.0, 1.96, 14.39], [1.96, 1.96, 15.73], [1.96, 5.87, 15.73], [1.96, 3.91, 17.08], [-1.96, 3.91, 17.08], [0.0, 0.0, 18.51], [0.0, 3.91, 18.51], [0.0, 5.87, 19.95], [0.0, 1.96, 19.95], [1.96, 1.96, 21.3], [1.96, 5.87, 21.3], [1.98, 3.91, 22.63], [-2.01, 3.91, 22.64], [-0.0, 0.02, 24.1], [-0.02, 3.92, 24.0], [0.03, 5.76, 25.52], [0.04, 2.05, 25.49], [-5.81, 9.58, 26.76], [1.96, 5.83, 26.85], [2.71, 3.8, 27.57], [-5.87, 7.83, 7.17], [-0.32, 7.83, 7.28], [-3.59, 7.83, 7.28], [-3.91, 9.78, 8.81], [-3.91, 5.87, 8.81], [-1.96, 5.86, 10.18], [-5.87, 5.88, 10.18], [-1.96, 7.82, 11.51], [-5.87, 7.82, 11.51], [-3.91, 3.91, 12.95], [-3.91, 7.82, 12.95], [-3.91, 9.78, 14.39], [-3.91, 5.87, 14.39], [-1.96, 5.87, 15.73], [-1.96, 9.78, 15.73], [-1.96, 7.82, 17.08], [-5.87, 7.82, 17.08], [-3.91, 3.91, 18.51], [-3.91, 7.82, 18.51], [-3.91, 9.78, 19.95], [-3.91, 5.87, 19.95], [-1.96, 5.87, 21.3], [-1.96, 9.78, 21.3], [-1.9, 7.82, 22.64], [-5.9, 7.83, 22.62], [-3.91, 3.92, 24.16], [-3.9, 7.8, 23.98], [-3.82, 9.7, 25.43], [-3.84, 5.99, 25.56], [-1.94, 5.72, 26.93], [-5.89, 5.92, 26.84], [-1.22, 7.79, 27.53], [-1.23, 7.9, 50.29], [-4.28, 8.8, 50.0], [2.61, 3.88, 50.04], [-0.39, 4.85, 49.96], [-2.56, 9.45, 50.24], [-5.67, 9.94, 50.43], [1.42, 5.3, 50.11], [-1.85, 5.93, 50.29], [0.85, 2.01, 48.77], [-2.35, 2.65, 48.64], [-2.99, 5.9, 48.71], [-6.28, 6.62, 48.67], [-0.65, 3.54, 48.59], [-3.68, 4.1, 48.75], [-4.45, 7.38, 48.65], [0.02, 0.09, 48.64], [-1.07, 7.93, 47.05], [-4.31, 8.53, 46.98], [2.83, 3.94, 47.0], [-0.46, 4.67, 46.98], [-2.59, 9.46, 47.01], [-5.67, 9.95, 47.07], [1.39, 5.41, 46.99], [-1.95, 5.99, 47.03], [0.88, 2.06, 45.39], [-2.36, 2.63, 45.39], [-3.02, 5.91, 45.39], [-6.34, 6.62, 45.39], [-0.65, 3.58, 45.39], [-3.67, 4.09, 45.39], [-4.47, 7.36, 45.39], [0.01, 0.13, 45.39], [-1.08, 7.93, 43.76], [-4.32, 8.5, 43.76], [2.85, 3.95, 43.76], [-0.47, 4.66, 43.76], [-2.61, 9.45, 43.76], [-5.63, 9.96, 43.76], [1.39, 5.4, 43.76], [-1.95, 6.0, 43.76], [0.88, 2.06, 42.13], [-2.36, 2.63, 42.13], [-3.02, 5.91, 42.13], [-6.34, 6.62, 42.13], [-0.65, 3.58, 42.13], [-3.67, 4.09, 42.13], [-4.47, 7.36, 42.13], [0.01, 0.13, 42.13], [-1.08, 7.93, 40.49], [-4.32, 8.5, 40.49], [2.85, 3.95, 40.49], [-0.47, 4.66, 40.49], [-2.61, 9.45, 40.49], [-5.63, 9.96, 40.49], [1.39, 5.4, 40.49], [-1.95, 6.0, 40.49], [0.88, 2.06, 38.86], [-2.36, 2.63, 38.86], [-3.02, 5.91, 38.86], [-6.34, 6.62, 38.86], [-0.65, 3.58, 38.86], [-3.67, 4.09, 38.86], [-4.47, 7.36, 38.86], [0.01, 0.13, 38.86], [-1.08, 7.93, 37.23], [-4.32, 8.5, 37.23], [2.85, 3.95, 37.23], [-0.47, 4.66, 37.23], [-2.61, 9.45, 37.23], [-5.63, 9.96, 37.23], [1.39, 5.4, 37.23], [-1.95, 6.0, 37.23], [0.88, 2.06, 35.6], [-2.36, 2.63, 35.6], [-3.02, 5.91, 35.6], [-6.34, 6.62, 35.6], [-0.65, 3.58, 35.6], [-3.67, 4.09, 35.6], [-4.47, 7.36, 35.6], [0.01, 0.13, 35.6], [-1.08, 7.93, 33.96], [-4.32, 8.5, 33.96], [2.85, 3.95, 33.96], [-0.47, 4.66, 33.96], [-2.61, 9.45, 33.96], [-5.63, 9.96, 33.96], [1.39, 5.4, 33.96], [-1.95, 6.0, 33.96], [0.87, 2.05, 32.32], [-2.35, 2.64, 32.34], [-3.04, 5.89, 32.34], [-6.32, 6.62, 32.34], [-0.64, 3.58, 32.38], [-3.69, 4.08, 32.29], [-4.47, 7.36, 32.38], [0.01, 0.11, 32.32], [-1.14, 7.89, 30.69], [-4.3, 8.49, 30.73], [2.82, 3.91, 30.71], [-0.42, 4.64, 30.73], [-2.61, 9.45, 30.71], [-5.65, 9.92, 30.65], [1.41, 5.41, 30.69], [-1.94, 5.93, 30.71], [0.8, 2.02, 29.04], [-2.3, 2.77, 29.13], [-3.13, 5.86, 29.18], [-6.21, 6.69, 29.14], [-0.6, 3.54, 29.24], [-3.82, 4.03, 28.91], [-4.4, 7.24, 29.31], [0.0, 0.02, 29.04]], "relaxed_positions_A": [[-1.96, 3.92, 7.17], [3.59, 3.92, 7.28], [0.32, 3.92, 7.28], [0.0, 5.87, 8.81], [-0.0, 1.96, 8.81], [-5.87, 9.77, 10.18], [-1.95, 1.96, 10.18], [1.96, 3.91, 11.51], [-1.96, 3.91, 11.51], [0.0, 0.0, 12.95], [0.0, 3.91, 12.95], [0.0, 5.87, 14.39], [0.0, 1.96, 14.39], [1.96, 1.96, 15.73], [1.96, 5.87, 15.73], [1.96, 3.91, 17.08], [-1.96, 3.91, 17.08], [0.0, 0.0, 18.51], [0.0, 3.91, 18.51], [0.0, 5.87, 19.95], [0.0, 1.96, 19.95], [1.96, 1.96, 21.3], [1.96, 5.87, 21.3], [1.98, 3.91, 22.63], [-2.02, 3.91, 22.64], [-0.01, 0.02, 24.11], [-0.02, 3.92, 23.99], [0.02, 5.77, 25.52], [0.04, 2.06, 25.5], [-5.81, 9.59, 26.77], [1.95, 5.83, 26.86], [2.7, 3.8, 27.58], [-5.87, 7.83, 7.17], [-0.32, 7.83, 7.28], [-3.59, 7.83, 7.28], [-3.91, 9.78, 8.81], [-3.91, 5.87, 8.81], [-1.96, 5.86, 10.18], [-5.87, 5.88, 10.18], [-1.96, 7.82, 11.51], [-5.87, 7.82, 11.51], [-3.91, 3.91, 12.95], [-3.91, 7.82, 12.95], [-3.91, 9.78, 14.39], [-3.91, 5.87, 14.39], [-1.96, 5.87, 15.73], [-1.96, 9.78, 15.73], [-1.96, 7.82, 17.08], [-5.87, 7.82, 17.08], [-3.91, 3.91, 18.51], [-3.91, 7.82, 18.51], [-3.91, 9.78, 19.95], [-3.91, 5.87, 19.95], [-1.96, 5.87, 21.3], [-1.96, 9.78, 21.3], [-1.9, 7.82, 22.64], [-5.91, 7.83, 22.62], [-3.92, 3.93, 24.17], [-3.91, 7.8, 23.98], [-3.83, 9.7, 25.43], [-3.84, 6.0, 25.57], [-1.93, 5.73, 26.94], [-5.89, 5.91, 26.85], [-1.22, 7.8, 27.55], [-1.22, 7.9, 50.29], [-4.27, 8.8, 50.01], [2.62, 3.87, 50.04], [-0.38, 4.85, 49.97], [-2.55, 9.45, 50.25], [-5.66, 9.94, 50.44], [1.43, 5.3, 50.12], [-1.85, 5.93, 50.3], [0.85, 2.01, 48.78], [-2.35, 2.64, 48.64], [-2.98, 5.9, 48.72], [-6.27, 6.62, 48.67], [-0.64, 3.54, 48.6], [-3.67, 4.1, 48.76], [-4.44, 7.38, 48.66], [0.03, 0.09, 48.65], [-1.06, 7.93, 47.06], [-4.31, 8.53, 46.99], [2.84, 3.93, 47.01], [-0.45, 4.67, 46.98], [-2.59, 9.46, 47.02], [-5.66, 9.95, 47.07], [1.4, 5.41, 47.0], [-1.94, 5.99, 47.04], [0.88, 2.06, 45.4], [-2.35, 2.63, 45.4], [-3.02, 5.9, 45.4], [-6.33, 6.62, 45.4], [-0.65, 3.58, 45.4], [-3.67, 4.09, 45.4], [-4.47, 7.36, 45.4], [0.02, 0.13, 45.4], [-1.07, 7.93, 43.77], [-4.31, 8.5, 43.77], [2.85, 3.95, 43.77], [-0.47, 4.66, 43.77], [-2.6, 9.45, 43.77], [-5.62, 9.96, 43.77], [1.4, 5.4, 43.77], [-1.94, 6.0, 43.77], [0.88, 2.06, 42.13], [-2.35, 2.63, 42.13], [-3.02, 5.9, 42.13], [-6.33, 6.62, 42.13], [-0.65, 3.58, 42.13], [-3.67, 4.09, 42.13], [-4.47, 7.36, 42.13], [0.02, 0.13, 42.13], [-1.07, 7.93, 40.5], [-4.31, 8.5, 40.5], [2.85, 3.95, 40.5], [-0.47, 4.66, 40.5], [-2.6, 9.45, 40.5], [-5.62, 9.96, 40.5], [1.4, 5.4, 40.5], [-1.94, 6.0, 40.5], [0.88, 2.06, 38.87], [-2.35, 2.63, 38.87], [-3.02, 5.9, 38.87], [-6.33, 6.62, 38.87], [-0.65, 3.58, 38.87], [-3.67, 4.09, 38.87], [-4.47, 7.36, 38.87], [0.02, 0.13, 38.87], [-1.07, 7.93, 37.24], [-4.31, 8.5, 37.24], [2.85, 3.95, 37.24], [-0.47, 4.66, 37.24], [-2.6, 9.45, 37.24], [-5.62, 9.96, 37.24], [1.4, 5.4, 37.24], [-1.94, 6.0, 37.24], [0.88, 2.06, 35.6], [-2.35, 2.63, 35.6], [-3.02, 5.9, 35.6], [-6.33, 6.62, 35.6], [-0.65, 3.58, 35.6], [-3.67, 4.09, 35.6], [-4.47, 7.36, 35.6], [0.02, 0.13, 35.6], [-1.07, 7.93, 33.97], [-4.31, 8.5, 33.97], [2.85, 3.95, 33.97], [-0.47, 4.66, 33.97], [-2.6, 9.45, 33.97], [-5.62, 9.96, 33.97], [1.4, 5.4, 33.97], [-1.94, 6.0, 33.97], [0.87, 2.05, 32.33], [-2.34, 2.64, 32.34], [-3.03, 5.89, 32.35], [-6.31, 6.62, 32.35], [-0.64, 3.58, 32.39], [-3.69, 4.07, 32.3], [-4.46, 7.35, 32.39], [0.01, 0.11, 32.33], [-1.13, 7.89, 30.69], [-4.29, 8.49, 30.73], [2.83, 3.91, 30.72], [-0.41, 4.64, 30.74], [-2.6, 9.45, 30.72], [-5.65, 9.92, 30.65], [1.42, 5.41, 30.7], [-1.93, 5.92, 30.72], [0.8, 2.01, 29.05], [-2.29, 2.77, 29.13], [-3.13, 5.85, 29.2], [-6.21, 6.69, 29.14], [-0.58, 3.54, 29.24], [-3.81, 4.03, 28.91], [-4.4, 7.24, 29.31], [0.0, 0.02, 29.05]], "largest_force_eV_per_A": 0.013}, "notes_on_the_results": {"warnings": ["Ga₂AsP's bare levels, and so the dipole, are those of its partly filled plane, and may be far from a real surface's. So may the line-up, where the crystals hardly bond.", "Another arrangement ties with the reported one, so its values could have come first."], "why_null": "Values of other_endings, work_of_separation_J_per_m2 and interface_dipole_eV that aren't known to be sound are left out."}, "run_times": ["structure search with the learned potential PET-MAD and D3 (176 atoms): 477 s on 16 vCPUs (AMD EPYC).", "r²SCAN+rVV10 potentials and edges of a bulk crystal in our DFT code, 2 runs (4 to 8 atoms): 7 to 13 s each on 16 vCPUs (AMD EPYC, Intel Xeon).", "HSE06 band edges of a bulk crystal in our DFT code, 2 runs (4 to 8 atoms): 6 to 9 s each on 16 vCPUs (AMD EPYC, Intel Xeon).", "r²SCAN+rVV10 relaxation of a slab in our DFT code, 5 runs (64 to 176 atoms): 87 to 949 s each on 16 vCPUs (AMD EPYC, Intel Xeon).", "r²SCAN+rVV10 single point of a slab in our DFT code, 5 runs (64 to 176 atoms): 42 to 285 s each on 16 vCPUs (AMD EPYC, Intel Xeon).", "structure search with the learned potential PET-MAD and D3 (176 atoms): 299 s on 16 vCPUs (Intel Xeon).", "r²SCAN+rVV10 single point of a slab in our DFT code, 3 runs (176 atoms): 221 to 312 s each on 16 vCPUs (AMD EPYC, Intel Xeon).", "r²SCAN+rVV10 single point of a slab in our DFT code, 4 runs (64 to 112 atoms): 55 to 235 s each on 8 vCPUs (AMD EPYC, Intel Xeon).", "potentials and band edges of a bulk crystal in our DFT code, in r²SCAN+rVV10, 2 runs (4 to 8 atoms): 5 to 7 s each on 16 vCPUs (AMD EPYC).", "r²SCAN+rVV10 relaxation of a slab in our DFT code, 2 runs (176 atoms): 236 to 417 s each on 32 vCPUs (AMD EPYC, Intel Xeon).", "r²SCAN+rVV10 relaxation of a slab in our DFT code, 2 runs (64 atoms): 65 to 122 s each on 16 vCPUs (AMD EPYC, Intel Xeon).", "energies of bare slabs, with their faces cut and relaxed, in the learned potential PET-MAD with D3, 2 runs (64 atoms): 29 to 34 s each on 4 vCPUs (Intel Xeon).", "HSE06 band edges of Ga₂AsP, at listed points and over the zone, in our DFT code (4 atoms): 11 s on 16 vCPUs (Intel Xeon).", "HSE06 band edges of InGa₃N₄, at listed points and over the zone, in our DFT code (8 atoms): 11 s on 16 vCPUs (Intel Xeon)."]}